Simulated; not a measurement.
{"formula": "Mg3RhIn3", "space_group": "C2/m", "property": "orbital make-up of the electronic states", "method": {"name": "r²SCAN, with Löwdin's projections of the states", "program": "our DFT code", "known_error": "In our tests on 61 crystals, our DFT code and VASP agreed within 0.05 eV on a centre and 1 point on a share nine times in ten, but another choice of orbitals often changes a share by 10 to 60% of itself, and typically moves a centre by 0.1 eV, or by 0.3 for an early metal's d and 0.7 for a metal's p."}, "notes": ["Our DFT code projects the states on free atoms' orbitals, made orthogonal by Löwdin's method, and our own script averages over energy, so counts and shares are approximate.", "A shell's centre is the mean energy of the middle 80% of its filled states, over all its element's atoms, and its marks are the means around their 10% and 90% points. Its count includes its share of the bonds, so a formally empty shell has one too.", "Energies are from the Fermi level, and states are counted down to −12 eV, or −17 for In 5s and In 5p. A shell may have gaps between its marks, so its centre is a mean and needn't be a level. Weight in a distant band can pull a mark far out, and the centre too.", "Densities of states are of both spins, and are converged to about 5%, except beside narrow peaks and in dips. Those at the Fermi level are averaged over about 0.1 eV, so beside a steep edge they take in its tail.", "The rest of the states lies in shells that aren't named, such as most elements' outer s, or in no orbital, as between the atoms. Most metals' empty p shells aren't projected on, so their neighbours' counts and shares take in part of that weight.", "These states are calculated without spin–orbit coupling, which would split In 5p."], "values": {"filled_shells": {"Rh 4d": {"electrons_per_atom": 8.7, "centre_eV": -2.21, "lower_mark_eV": -3.5, "upper_mark_eV": -1.1}, "In 5s": {"electrons_per_atom": 1.3, "centre_eV": -5.65, "lower_mark_eV": -8.5, "upper_mark_eV": -1.7}, "In 5p": {"electrons_per_atom": 2.7, "centre_eV": -2.99, "lower_mark_eV": -6.7, "upper_mark_eV": -0.6}}, "states_at_the_fermi_level_per_eV_per_atom": 0.31, "mean_states_per_eV_per_atom_in_ranges_from_the_fermi_level": {"−1.5 to 0 eV": 0.47, "−0.3 to 0 eV": 0.35, "0 to 0.3 eV": 0.3, "0 to 1.5 eV": 0.33}, "shares_at_the_fermi_level_percent": {"In 5p": 52, "Rh 4d": 18, "In 5s": 10, "the rest": 20}, "states_at_the_fermi_level_per_eV_per_atom_of_its_element": {"Rh 4d": 0.39, "In 5s": 0.07, "In 5p": 0.38}}, "structure": {"cell": {"a": 10.934, "b": 3.337, "c": 16.727, "beta": 105.38}, "sites": [["Mg", "4i", -0.0007, 0, 0.373], ["Mg", "4i", 0.1314, 0, 0.9259], ["Mg", "4i", 0.2519, 0, 0.2535], ["Rh", "4i", 0.3008, 0, 0.6352], ["In", "4i", 0.3533, 0, 0.4747], ["In", "4i", 0.3889, 0, 0.9211], ["In", "4i", 0.4948, 0, 0.7763]], "relaxed_in": "r²SCAN", "starting_structure": "a guess, made by putting other elements into a known structure and scaling its cell"}, "ground_state": {"method": "r²SCAN", "program": "our DFT code", "energy_above_hull_meV_per_atom": 47, "magnetic_order": "none"}, "notes_on_the_results": {"notes": ["Within 1.5 eV of the Fermi level the density of states, per eV and atom and averaged over about 0.1 eV, is highest (0.90) at the lower end of that range. Within 1.5 eV of the Fermi level it is lowest (0.30) at +0.70 eV."]}, "run_times": {"this_property": ["Our DFT code, r²SCAN single point with density of states (14 atoms, 11×11×11 k-mesh, 21×21×21 k-mesh for the density of states): 9.9 min on 16 vCPUs (Intel Xeon)."]}}